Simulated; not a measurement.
{"property": "how strain changes a point defect's energies", "host": "wurtzite ZnO", "formula": "ZnO", "defect": "F on a site of O paired with Li on a site of Zn", "symbol": "F_O–Li_Zn", "method": "Plane-wave PAW DFT, in a supercell of 140 sites with one k-point away from Γ, Gaussian smearing of 0.01 eV and no symmetry, at 0 K and without vibrations, dispersion or spin–orbit coupling. Each charge starts from its own lowest site, structure and spin, which a search of many sites, rebonded shapes and random moves had found in r²SCAN and HSE06, without strain and with an older build. HSE06 relaxed the atoms to 0.005 eV/Å without strain, and to 0.01 at each strain of the series. DD-r²SCAN and r²SCAN each moved the atoms again, without strain. Each method has its own lattice and elastic constants, and its cutoff's middle is 510 eV in HSE06, 570 eV in DD-r²SCAN and 570 eV in r²SCAN. DD-r²SCAN is a dielectric-dependent global hybrid on r²SCAN, whose 23.1% of exact exchange is the inverse of r²SCAN's optical permittivity. Each relaxed cell was searched for lower electronic states. A strained one starts from the unstrained structure and magnetic order, so another form may come lower under strain. Dipoles come from the stress less the perfect supercell's, averaged over the defect's own symmetry.", "known_error": "Against measurements, and as a share of their mean size, HSE06 missed the volumes of 12 dopants in Si, Ge, GaAs and diamond by 20% on average, the pressure shifts of 16 levels in Si, Ge, GaAs and InP by 19%, and the traceless dipoles of 6 defects in Si and diamond by 26%, with every clear sign right. Most of those levels' shifts are largely the band's own. No other host was checked, and so no oxide or nitride.", "definitions": "Strain and stress are positive in tension. The conventional cell's a lies along x and its b in the plane of x and y, and tensors are listed as xx, yy, zz, yz, xz and xy. The elastic dipole is minus the formation energy's slope in the strain, with the atoms' chemical potentials fixed. The relaxation volume is that energy's slope in the pressure, where 1 Å³ is 6.24 meV/GPa. It's the crystal's change of volume at a fixed number of sites. An atom's listed neighbours are only its nearest, and may leave out bonds that are over about a tenth longer. Under biaxial strain the crystal is a film on the named plane with a free face, and under uniaxial stress a bar along the named direction with free sides, both by linear elasticity. Slopes are for the printed orientation under each equivalent plane or direction. The series takes at each sign the one that lowers the energy most, as if the defect could turn. The values hold only for the printed form and its copies under the host's symmetry. Any form on an unlike site or along an unlike bond (basal instead of along c, or the reverse) wasn't strained, though it can lie close in energy and have slopes of the other sign.", "notes": [], "host_crystal": {"space_group": "P6_3mc", "a_b_c_Å": {"HSE06": [3.249, 3.249, 5.221], "DD-r²SCAN": [3.226, 3.226, 5.176], "r²SCAN": [3.236, 3.236, 5.211]}, "volume_per_atom_Å3": {"HSE06": 11.94, "DD-r²SCAN": 11.66, "r²SCAN": 11.81}, "bulk_modulus_GPa": {"HSE06": 145, "DD-r²SCAN": 158, "r²SCAN": 150}, "elastic_constants_in_HSE06_GPa": {"C11": 213, "C12": 121, "C13": 105, "C33": 219, "C44": 43, "C66": 46}, "band_gap_eV": {"HSE06": 2.52, "DD-r²SCAN": 3.41, "r²SCAN": 1.26}, "gap_under_pressure_meV_per_GPa": {"HSE06": 16.1, "DD-r²SCAN": 15.4, "r²SCAN": 10.3}}, "states": [{"charge": 0, "net_spin_μB": 0, "structure_in_HSE06": {"point_group_within_0.1_Å": "m", "in_words": "One Li has 3 O at 1.93 to 1.94 Å and 1 F at 2.19 Å, and lies 0.15 Å from a site of Zn, which in the perfect crystal has 4 neighbours at a mean 1.98 Å. One F has 3 Zn at 2.12 to 2.15 Å and 1 Li at 2.19 Å, and lies on a site of O, which in the perfect crystal has 4 neighbours at a mean 1.98 Å.", "nearest_atoms_Å": ["F 0.00 1.04 -0.35", "Li 0.00 -1.04 0.34", "O 1.62 -1.83 -0.33", "O -1.62 -1.83 -0.33", "O 0.00 -0.89 2.27", "Zn -1.76 1.99 0.35", "Zn 1.76 1.99 0.35", "Zn 0.00 0.96 -2.50"]}, "Bader_charges_and_volumes_in_HSE06": "Li +0.90 e and 3.2 Å³; F -0.82 e and 14.4 Å³; the perfect host's O -1.31 e and 13.4 Å³; the perfect host's Zn +1.31 e and 10.4 Å³", "elastic_dipole_eV": {"HSE06": [0.3, 0.9, -0.1, -0.2, 0.0, 0.0], "DD-r²SCAN": [0.0, 0.7, -0.4, -0.3, 0.0, 0.0], "r²SCAN": [-0.1, 0.5, -0.5, -0.2, 0.0, 0.0]}, "relaxation_volume_Å3": {"HSE06": 0.4, "DD-r²SCAN": 0.1, "r²SCAN": 0.0}, "slopes_of_the_formation_energy": {"meV_per_%_of_biaxial_strain": {"(0 0 1)": {"HSE06": -13, "DD-r²SCAN": -11, "r²SCAN": -9}}, "meV_per_%_of_strain_under_uniaxial_stress": {"[1 0 0]": {"HSE06": 1, "DD-r²SCAN": 2, "r²SCAN": 2}, "[1 1 0], [0 1 0]": {"HSE06": -6, "DD-r²SCAN": -5, "r²SCAN": -5}}}}], "agreement_of_the_methods": "Each of the defect's volumes and slopes has 3 methods. Of the 1 that aren't close to zero, they agree on every sign, and their range is a median 28% of the largest size.", "series_in_HSE06": {"hydrostatic_pressure": {"volume_change_%": [-1.5, 0.0, 1.5], "pressure_GPa": [2.25, 0.0, -2.1], "band_gap_eV": [2.559, 2.524, 2.489], "charge_0": {"change_in_formation_energy_meV": [1, 0, -10], "mean_distance_from_Li_to_its_3_nearest_O_Å": [1.914, 1.93, 1.946], "mean_distance_from_F_to_its_3_nearest_Zn_Å": [2.117, 2.128, 2.139]}}, "biaxial_strain_on_(0 0 1)": {"strain_%": [-2.0, -1.0, 0.0, 1.0, 2.0], "stress_GPa": [-4.88, -2.39, 0.0, 2.27, 4.43], "volume_change_per_unit_strain": 1.04, "band_gap_eV": [2.508, 2.519, 2.524, 2.523, 2.516], "charge_0": {"change_in_formation_energy_meV": [4, 8, 0, -18, -48], "mean_distance_from_Li_to_its_3_nearest_O_Å": [1.91, 1.92, 1.93, 1.939, 1.948], "mean_distance_from_F_to_its_3_nearest_Zn_Å": [2.115, 2.121, 2.128, 2.133, 2.137]}}, "uniaxial_stress_along_[1 0 0]_unless_another_is_named": {"strain_%": [-1.0, 0.0, 1.0], "stress_GPa": [-1.33, 0.0, 1.3], "volume_change_per_unit_strain": 0.29, "band_gap_eV": [2.506, 2.524, 2.507], "charge_0": {"direction": ["[1 0 0]", null, "[1 1 0]"], "change_in_formation_energy_meV": [-2, 0, -7], "mean_distance_from_Li_to_its_3_nearest_O_Å": [1.926, 1.93, 1.932], "mean_distance_from_F_to_its_3_nearest_Zn_Å": [2.125, 2.128, 2.129]}}}, "run_times": ["HSE06 relaxation and search for lower states of the perfect supercell, in the DFT code (140 atoms): 24 s on one H200.", "HSE06 relaxation and search for lower states, in the DFT code (140 atoms): 32 s on one H100.", "HSE06 relaxations and searches for lower states under strain of the perfect supercell, in the DFT code (140 atoms): 40 s on one H100.", "HSE06 relaxations and searches for lower states under strain of the perfect supercell, in the DFT code, 3 runs (140 atoms): 40 to 72 s each on one H200.", "HSE06 relaxations and searches for lower states under strain, in the DFT code (140 atoms): 167 s on one H100.", "DD-r²SCAN relaxation and search for lower states of the perfect supercell, in the DFT code (140 atoms): 31 s on one H200.", "DD-r²SCAN relaxation and search for lower states, in the DFT code (140 atoms): 61 s on one H100.", "r²SCAN relaxation and search for lower states of the perfect supercell, in the DFT code (140 atoms): 112 s on 8 vCPUs (AMD EPYC).", "r²SCAN relaxation and search for lower states, in the DFT code (140 atoms): 153 s on 8 vCPUs (AMD EPYC 9755)."]}